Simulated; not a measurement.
{"property": "local vibrational modes of a defect", "host": "zinc-blende InP", "formula": "InP", "defect": "Be on a site of In paired with N on a site of P", "symbol": "Be_In–N_P", "charge": "+2", "space_group_of_the_host": "F-43m", "series": ["Local modes of N on a site of P paired with another defect, in zinc-blende InP", "Local modes of Be_In–N_P in zinc-blende InP, by charge", "Local modes of Be_In–N_P(+2) across hosts"], "method": "Every value is calculated by DFT, and not measured, in the plane-wave PAW program VASP 6.6.1, and is in the meta-GGA r²SCAN unless it's under another method's name. The cell has 64 sites, on the lattice of r²SCAN in our DFT code, with a shifted 2×2×2 k-mesh, a cutoff of 500 eV and the PAW files Be, In_d, N_GW_new and P_GW. Its charge has a uniform background, and its forces no correction for that. Each run began with a rough one in PBEsol, from neutral atoms, whose mismatch in charge can set off a BRMIX warning there. The form and spin that it starts from were the lowest at this charge in HSE06, in a search of many sites, shapes and spins in our DFT code, on an earlier build, in which this charge is stable for some Fermi levels. That leaves out states whose carrier spreads into the host's bands. Such a search misses a lower form in about 4% of cases. r²SCAN relaxed that start, and moved each light atom (N#2 and Be#1) by ±0.02 Å along three axes. The other force constants began as the perfect supercell's in r²SCAN, with guessed springs for new bonds. Those that a local mode needs were then calculated, by further moves along it, until at least 95% of it lay along calculated moves. That analysis is by our own code. To compare methods, r²SCAN, the screened hybrid HSE06 and the GGAs PBEsol and RPBE were each set to relax the defect in a cell of 64 sites with one k-point, and to move it there along the highest of those modes, up to three (only the highest of a degenerate set), allowing for a small change in their shape. All keep that one lattice. Each method's own would change its values. There is no dispersion term, spin–orbit coupling, temperature or zero-point expansion of the lattice.", "lab_check": "For modes of heavier atoms, r²SCAN passed a check against 45 measured lines in semiconductors, with none in an oxide. It found no mode for one. Its harmonic values of the rest were 2.0% off on average and 9% at worst, and its changes between defects in one host were 8% off, with the right sign in 269 of the 270 that were over 3%. HSE06 was about 2% off, and PBEsol and RPBE 3 to 4% too low. Over both H and heavier atoms, 45 isotope shifts were 4.6% off. Most of the measured lines were read in abstracts, reviews and tables, and no mode in a gap of the host's bands was among them.", "known_error": "No larger cell was tried in this host. In silicon, a cell of this size with this k-mesh mostly gave wavenumbers up to 3% lower than one of 216 sites, and another structure for H beside Pt or Ag. Harder PAW files at 950 eV changed 115 defects' modes by 0.5% on average and 7% at most. Moving every atom changed three defects' by at most 0.2%. A mode near a band's edge can count as local in one cell and not in another, and one can be missed if it's weakly localised, above all in a gap, or if it lies mostly on a displaced neighbour. Under 1,000 cm⁻¹ HSE06's values, which come from its forces, are now and then rough. ", "definitions": "A local mode here lies outside the perfect crystal's phonon bands (over 1% above their top, or in a gap and 2.5% clear of them), and has at least 30% of its kinetic energy on the light atoms and their neighbours. The defect's other atoms may have modes of their own, which are given apart, and only where they were calculated and lie over 2% above the bands. The point group is that of the atoms within about 3 Å of the defect, to 0.05 Å. Modes that it makes degenerate are given as one, at their mean, since the cell's shape and its k-points can split them, and can lower the point group too. Wavenumbers are harmonic unless they're called anharmonic, and are for each element's commonest isotope. Whether a mode shows in infrared absorption or Raman scattering isn't calculated. A light atom's force constants and own wavenumbers are with every other atom held, along its three principal axes, and aren't lines of a spectrum. Its quartiles are those of the wavenumbers among which its kinetic energy along that axis is shared once all atoms move. Inside the host's bands these are rough, since they rest mostly on the perfect crystal's force constants, and are no sharp lines. A small v is a vacancy.", "notes": ["In the search this charge was not stable in r²SCAN, so it may not occur in equilibrium."], "structure_in_r²SCAN": {"shape": "One Be lies 0.52 Å from a 4-fold site of In, with 1 N at 1.54 Å and 2 P at 2.16 Å. One N lies between the sites, with 1 Be at 1.54 Å and 1 P at 1.62 Å. A 4-fold site of P is empty, 2.96 Å from the Be and 2.71 Å from the N. Those two atoms are 1.54 Å apart.", "point_group": "Cs", "atoms_Å": {"Be#1": "0.000 0.000 0.000", "N#2": "-1.474 -0.327 0.327", "P#3": "-2.098 -1.381 1.380", "P#4": "0.974 1.451 1.264", "P#5": "0.974 -1.265 -1.450", "P#6": "-1.914 -1.424 -4.517", "P#7": "-4.987 1.531 1.424", "P#8": "-1.914 4.516 1.423", "In#9": "-3.552 -2.938 -0.070", "In#10": "-3.552 0.070 2.938"}, "largest_force_left_eV/Å": 0.007}, "electrons_in_r²SCAN": {"net_spin_μB": 1, "moments_in_the_atoms'_spheres_μB": {"N#2": 0.45}, "least_gap_within_one_spin_at_the_k_point_eV": 0.91, "energies_of_other_net_spins_above_it_unrelaxed_with_64_sites_and_one_k_point_eV": {"3 μB": 1.42}}, "top_of_the_host's_phonon_bands_in_r²SCAN": "341 cm⁻¹, from the force constants of a perfect cell of 216 sites. Those lack the long-range field of the longest longitudinal optical waves, which may lie higher, or in a gap. Without that field a gap among the optical bands can also close, and a mode in it then isn't listed.", "local_modes": [{"r²SCAN_wavenumber_cm⁻¹": 1106, "degeneracy": 1, "lies": "224% above the host's phonon bands", "motion": "It's shared by Be#1 and N#2.", "shares_of_its_kinetic_energy": {"N#2": 0.59, "Be#1": 0.34, "P#3": 0.07}, "moves_for_a_longest_of_1": {"Be#1": "0.90 0.21 -0.21", "N#2": "-0.75 -0.47 0.47", "P#3": "0.08 0.15 -0.15"}, "changes_of_bonds_with_those_moves": {"Be#1–N#2": 1.86, "N#2–P#3": -1.13, "Be#1–P#5": -0.44, "Be#1–P#4": -0.44}, "direction_of_N#2's_move": "13° from a ⟨111⟩ direction", "isotopes_in_r²SCAN": [{"change": "¹⁵N in place of ¹⁴N at N#2", "wavenumber_cm⁻¹": 1084, "shift_cm⁻¹": -21.7}], "by_method_with_64_sites_and_one_k_point_cm⁻¹": {"r²SCAN": 1117, "HSE06": 1127, "PBEsol": 1150, "RPBE": 1065}, "methods'_range_as_%_of_their_mean": 7.6}, {"r²SCAN_wavenumber_cm⁻¹": 762, "degeneracy": 1, "lies": "123% above the host's phonon bands", "shares_of_its_kinetic_energy": {"Be#1": 0.43, "N#2": 0.29, "P#3": 0.28}, "moves_for_a_longest_of_1": {"Be#1": "0.93 0.26 -0.26", "N#2": "-0.06 0.47 -0.47", "P#3": "-0.17 -0.28 0.28"}, "changes_of_bonds_with_those_moves": {"Be#1–N#2": 0.86, "N#2–P#3": 1.02, "Be#1–P#5": -0.48, "Be#1–P#4": -0.48}, "direction_of_Be#1's_move": "21° from a ⟨100⟩ direction", "isotopes_in_r²SCAN": [{"change": "¹⁵N in place of ¹⁴N at N#2", "wavenumber_cm⁻¹": 755, "shift_cm⁻¹": -7.6}], "by_method_with_64_sites_and_one_k_point_cm⁻¹": {"r²SCAN": 766, "HSE06": 763, "PBEsol": 784, "RPBE": 768}, "methods'_range_as_%_of_their_mean": 2.7}, {"r²SCAN_wavenumber_cm⁻¹": 570, "degeneracy": 1, "lies": "67% above the host's phonon bands", "motion": "Be#1 moves to and fro between P#5 and P#4, lengthening one distance as it shortens the other: an asymmetric stretch.", "shares_of_its_kinetic_energy": {"Be#1": 0.81, "P#4": 0.09, "P#5": 0.09}, "moves_for_a_longest_of_1": {"Be#1": "0.00 -0.71 -0.71", "N#2": "0.00 0.05 0.05", "P#4": "0.07 0.13 0.10", "P#5": "-0.07 0.10 0.13"}, "changes_of_bonds_with_those_moves": {"Be#1–P#5": -1.07, "Be#1–P#4": 1.07}, "direction_of_Be#1's_move": "0° from a ⟨110⟩ direction", "by_method_with_64_sites_and_one_k_point_cm⁻¹": {"r²SCAN": 582, "HSE06": 590, "PBEsol": 581, "RPBE": 591}, "methods'_range_as_%_of_their_mean": 1.6}, {"r²SCAN_wavenumber_cm⁻¹": 371, "degeneracy": 1, "lies": "9% above the host's phonon bands", "shares_of_its_kinetic_energy": {"Be#1": 0.64, "P#4": 0.14, "P#5": 0.14, "N#2": 0.02}, "moves_for_a_longest_of_1": {"Be#1": "-0.31 0.67 -0.67", "N#2": "0.07 -0.09 0.09", "P#3": "-0.08 -0.03 0.03", "P#4": "0.05 -0.11 0.23", "P#5": "0.05 -0.22 0.10"}, "changes_of_bonds_with_those_moves": {"Be#1–P#5": 0.17, "Be#1–P#4": 0.17}, "direction_of_Be#1's_move": "17° from a ⟨111⟩ direction", "isotopes_in_r²SCAN": [{"change": "¹⁵N in place of ¹⁴N at N#2", "wavenumber_cm⁻¹": 370, "shift_cm⁻¹": -0.2}]}, {"r²SCAN_wavenumber_cm⁻¹": 365, "degeneracy": 1, "lies": "7% above the host's phonon bands", "shares_of_its_kinetic_energy": {"P#5": 0.24, "P#4": 0.23, "N#2": 0.16, "P#3": 0.15, "P#7": 0.04, "Be#1": 0.04}, "moves_for_a_longest_of_1": {"Be#1": "-0.61 -0.01 0.02", "N#2": "-0.97 0.16 -0.15", "P#3": "0.39 -0.37 0.36", "P#4": "0.45 0.61 0.26", "P#5": "0.47 -0.24 -0.62", "P#6": "0.05 -0.01 -0.04", "P#7": "0.01 0.32 -0.12", "P#8": "0.10 0.05 0.03"}, "changes_of_bonds_with_those_moves": {"Be#1–N#2": 0.27, "N#2–P#3": 0.16, "Be#1–P#5": 1.05, "Be#1–P#4": 1.04}, "isotopes_in_r²SCAN": [{"change": "¹⁵N in place of ¹⁴N at N#2", "wavenumber_cm⁻¹": 363, "shift_cm⁻¹": -1.9}]}, {"r²SCAN_wavenumber_cm⁻¹": 276, "degeneracy": 1, "lies": "in the gap between the host's phonon bands, from 179 to 295 cm⁻¹", "shares_of_its_kinetic_energy": {"P#4": 0.16, "P#5": 0.15, "Be#1": 0.12, "P#7": 0.09, "P#8": 0.08, "P#6": 0.08, "P#3": 0.03}, "moves_for_a_longest_of_1": {"Be#1": "0.19 -0.67 0.72", "N#2": "-0.26 0.06 -0.13", "P#3": "-0.24 0.03 -0.06", "P#4": "0.28 -0.33 0.44", "P#5": "0.29 -0.38 0.38", "P#6": "0.15 0.30 0.28", "P#7": "-0.29 0.21 0.31", "P#8": "0.21 -0.28 -0.27"}, "changes_of_bonds_with_those_moves": {"Be#1–P#5": 0.11, "Be#1–P#4": 0.11}}, {"r²SCAN_wavenumber_cm⁻¹": 242, "degeneracy": 1, "lies": "in the gap between the host's phonon bands, from 179 to 295 cm⁻¹", "shares_of_its_kinetic_energy": {"P#3": 0.19, "P#5": 0.18, "P#4": 0.18, "N#2": 0.14, "Be#1": 0.08, "In#9": 0.03, "In#10": 0.03}, "moves_for_a_longest_of_1": {"Be#1": "0.00 -0.68 -0.66", "N#2": "-0.01 0.71 0.70", "P#3": "0.00 0.57 0.56", "P#4": "-0.25 -0.48 -0.54", "P#5": "0.26 -0.55 -0.47", "P#6": "0.05 0.01 0.11", "P#7": "-0.06 0.06 0.07", "P#8": "-0.04 0.11 0.02", "In#9": "-0.09 -0.09 -0.08", "In#10": "0.09 -0.08 -0.09"}, "isotopes_in_r²SCAN": [{"change": "¹⁵N in place of ¹⁴N at N#2", "wavenumber_cm⁻¹": 241, "shift_cm⁻¹": -1.1}]}, {"r²SCAN_wavenumber_cm⁻¹": 209, "degeneracy": 1, "lies": "in the gap between the host's phonon bands, from 179 to 295 cm⁻¹", "shares_of_its_kinetic_energy": {"P#3": 0.26, "N#2": 0.18, "Be#1": 0.1, "In#9": 0.07, "In#10": 0.06, "P#4": 0.06, "P#5": 0.05}, "moves_for_a_longest_of_1": {"Be#1": "-0.89 -0.23 0.20", "N#2": "-0.93 -0.30 0.22", "P#3": "-0.52 -0.44 0.43", "P#4": "-0.28 -0.19 -0.17", "P#5": "-0.26 0.16 0.17", "In#9": "0.14 0.14 0.06", "In#10": "0.13 -0.07 -0.14"}, "isotopes_in_r²SCAN": [{"change": "¹⁵N in place of ¹⁴N at N#2", "wavenumber_cm⁻¹": 207, "shift_cm⁻¹": -1.3}]}, {"r²SCAN_wavenumber_cm⁻¹": 194, "degeneracy": 1, "lies": "in the gap between the host's phonon bands, from 179 to 295 cm⁻¹", "shares_of_its_kinetic_energy": {"N#2": 0.45, "P#5": 0.05, "P#4": 0.04, "P#3": 0.04, "In#10": 0.04, "In#9": 0.03, "Be#1": 0.03}, "moves_for_a_longest_of_1": {"Be#1": "-0.02 0.23 0.23", "N#2": "-0.02 0.71 0.70", "P#3": "-0.01 0.14 0.15", "P#4": "0.13 0.11 0.12", "P#5": "-0.15 0.13 0.12", "In#9": "-0.06 -0.07 -0.01", "In#10": "0.06 -0.01 -0.08"}, "direction_of_N#2's_move": "1° from a ⟨110⟩ direction", "isotopes_in_r²SCAN": [{"change": "¹⁵N in place of ¹⁴N at N#2", "wavenumber_cm⁻¹": 191, "shift_cm⁻¹": -3.1}]}], "modes_above_the_bands_on_the_defect's_other_atoms": [{"r²SCAN_wavenumber_cm⁻¹": 359, "atom_with_the_largest_share": "P (25%), 4.1 Å from the nearest light atom, with In at 2.48 Å, In at 2.55 Å, In at 2.56 Å and In at 2.58 Å"}, {"r²SCAN_wavenumber_cm⁻¹": 357, "atom_with_the_largest_share": "P (23%), 5.0 Å from the nearest light atom, with In at 2.49 Å, In at 2.56 Å, In at 2.57 Å and In at 2.59 Å"}, {"r²SCAN_wavenumber_cm⁻¹": 354, "atom_with_the_largest_share": "P (20%), 6.7 Å from the nearest light atom, with In at 2.49 Å, In at 2.56 Å, In at 2.56 Å and In at 2.60 Å"}, {"r²SCAN_wavenumber_cm⁻¹": 351, "atom_with_the_largest_share": "P (21%), 4.5 Å from the nearest light atom, with In at 2.53 Å, In at 2.53 Å, In at 2.54 Å and In at 2.54 Å"}], "light_atoms_in_r²SCAN": [{"atom": "N#2", "neighbours_Å": {"Be#1": 1.545, "P#3": 1.616}, "angle_between_them_°": 130, "principal_axes": [{"axis": "-0.68 -0.52 0.52", "force_constant_eV/Å²": 41.5, "own_wavenumber_cm⁻¹": 898, "quartiles_cm⁻¹": [370, 1110, 1110]}, {"axis": "-0.74 0.48 -0.48", "force_constant_eV/Å²": 7.25, "own_wavenumber_cm⁻¹": 375, "quartiles_cm⁻¹": [170, 180, 370]}, {"axis": "0.00 0.71 0.71", "force_constant_eV/Å²": 3.08, "own_wavenumber_cm⁻¹": 244, "quartiles_cm⁻¹": [190, 190, 310]}]}, {"atom": "Be#1", "neighbours_Å": {"N#2": 1.545, "P#5": 2.157, "P#4": 2.157}, "principal_axes": [{"axis": "-0.94 -0.24 0.24", "force_constant_eV/Å²": 22.5, "own_wavenumber_cm⁻¹": 825, "quartiles_cm⁻¹": [760, 760, 1110]}, {"axis": "0.00 0.71 0.71", "force_constant_eV/Å²": 8.96, "own_wavenumber_cm⁻¹": 520, "quartiles_cm⁻¹": [570, 570, 570]}, {"axis": "-0.34 0.67 -0.67", "force_constant_eV/Å²": 3.82, "own_wavenumber_cm⁻¹": 340, "quartiles_cm⁻¹": [290, 370, 370]}]}], "bonds_by_method_with_64_sites_and_one_k_point_Å": {"Be#1–N#2": {"r²SCAN": 1.543, "HSE06": 1.543, "PBEsol": 1.535, "RPBE": 1.56}}, "host_crystal": {"primitive_cell_Å": ["2.9534 -2.9534 0.0000", "-2.9534 0.0000 -2.9533", "2.9534 2.9534 0.0000"], "supercell_matrices": {"64 sites": [[-2, -4, -2], [-2, 0, 2], [-2, 0, -2]]}}, "run_times": ["r²SCAN relaxation, force constants and local modes, in VASP, in the small cell, on a 2×2×2 k-mesh (64 atoms): 22,918 s on 32 vCPUs (AMD EPYC).", "r²SCAN relaxation and displacements, in VASP, in the small cell (64 atoms): 1,972 s on 16 vCPUs (Intel Xeon).", "HSE06 relaxation and displacements, in VASP, in the small cell (64 atoms): 8,764 s on 32 vCPUs (Intel Xeon).", "PBEsol relaxation and displacements, in VASP, in the small cell (64 atoms): 1,387 s on 16 vCPUs (AMD EPYC).", "RPBE relaxation and displacements, in VASP, in the small cell (64 atoms): 1,122 s on 16 vCPUs (AMD EPYC).", "r²SCAN single point at another spin, in VASP, in the small cell (64 atoms): 349 s on 16 vCPUs (Intel Xeon)."]}